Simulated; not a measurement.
{"series": "Pairs of Sn on a site of Ga with a defect on a site of O in β-Ga2O3, at the charge +1", "what_changes": "the partner", "about": "These values are gathered from the members' own records, and the series may have further members that aren't given here. A pair of members is compared in the methods that have both. The methods disagree on it if two put it in opposite orders, each by more than any stated margin, and it's otherwise too close to tell if one is within that margin. Signs are counted likewise. A percentage is null where the mean size is within the margin. Agreement between methods doesn't show that they're right.", "quantities": [{"quantity": "the relaxation volume with the Fermi level tied to the conduction band's edge, in Å³", "methods_and_checks": ["Plane-wave PAW DFT, from supercells' stresses, with each method on its own lattice. Against measurements, and as a share of their mean size, HSE06 missed the volumes of 12 dopants in Si, Ge, GaAs and diamond by 20% on average, the pressure shifts of 16 levels in Si, Ge, GaAs and InP by 19%, and the traceless dipoles of 6 defects in Si and diamond by 26%, with every clear sign right. Most of those levels' shifts are largely the band's own. No other host was checked, and so no oxide or nitride."], "members": [{"member": "C on a site of O", "HSE06": 18.6, "DD-r²SCAN": 18.3, "r²SCAN": 18.5}, {"member": "N on a site of O", "HSE06": 15.7, "DD-r²SCAN": 15.4, "r²SCAN": 15.5}, {"member": "a vacancy of O", "HSE06": 9.4, "DD-r²SCAN": 9.1, "r²SCAN": 9.1}], "agreement": {"margin": 0.7, "all methods": {"on_each_member's_sign": {"agree": 3, "disagree": 0}, "on_each_pair's_order": {"agree": 3, "disagree": 0}}, "DD-r²SCAN against HSE06": {"on_each_member's_sign": {"agree": 3, "disagree": 0}, "on_each_pair's_order": {"agree": 3, "disagree": 0}, "mean_difference": -0.3, "mean_absolute_difference_as_percent_of_the_mean_size": 2.1, "mean_absolute_difference_in_changes_between_members_as_percent_of_their_mean_size": 0.0}, "r²SCAN against HSE06": {"on_each_member's_sign": {"agree": 3, "disagree": 0}, "on_each_pair's_order": {"agree": 3, "disagree": 0}, "mean_difference": -0.2, "mean_absolute_difference_as_percent_of_the_mean_size": 1.4, "mean_absolute_difference_in_changes_between_members_as_percent_of_their_mean_size": 2.2}}}]}